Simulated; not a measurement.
{"series": "added HF, on AlN(0001), with OH on three in four of the top Al atoms and H₂O on the rest", "what_changes": "the coverage", "about": "These values are gathered from the members' own records, and the series may have further members that aren't given here. A pair of members is compared in the methods that have both. The methods disagree on it if two put it in opposite orders, each by more than any stated margin, and it's otherwise too close to tell if one is within that margin. Signs are counted likewise. A percentage is null where the mean size is within the margin. Agreement between methods doesn't show that they're right.", "quantities": [{"quantity": "the mean energy of HF(g) → HF(surface, split or whole), in eV"}, {"quantity": "the rise of the vacuum level over the slab's inside, in eV", "methods_and_checks": ["r²SCAN+rVV10, on the lowest structures that a search on learned potentials and DFT's relaxations found. A mean or a change counts from the starting surface. RPBE, rev-vdW-DF2 and HSE06 are single points on the r²SCAN+rVV10 structures and lattice, and of those only rev-vdW-DF2 has dispersion. The cell keeps the untreated lattice, so a modified layer can be strained. Energies have no zero-point, thermal or spin–orbit terms, and none is a barrier. These values haven't been checked against measurements. A rebuilt layer's shift of levels depends on the structure that its search ended in, which all the methods share. In 76 such layers a second search moved it by a mean 22% (0.24 eV) in r²SCAN+rVV10, and by up to 2 eV, with a change of sign. It moved 78 plain overlayers' shifts by a mean 4%, and seven of those by 0.05 to 0.5 eV."], "members": [{"member": "1.0 per nm², or 1/12 for each (1×1) cell of the unreconstructed face", "note": "Its own record lists a doubt.", "RPBE": 0.66, "rev-vdW-DF2": 0.65, "HSE06": 0.69}, {"member": "2.0 per nm², or 1/6 for each (1×1) cell of the unreconstructed face", "note": "Its own record lists a doubt.", "RPBE": 0.86, "rev-vdW-DF2": 0.86, "HSE06": 0.91}, {"member": "4.0 per nm², or 1/3 for each (1×1) cell of the unreconstructed face", "note": "Its own record lists a doubt.", "RPBE": 0.75, "rev-vdW-DF2": 0.71, "HSE06": 0.76}, {"member": "6.0 per nm², or 1/2 for each (1×1) cell of the unreconstructed face", "note": "Its own record lists a doubt.", "RPBE": 1.24, "rev-vdW-DF2": 1.24, "HSE06": 1.31}, {"member": "8.0 per nm², or 2/3 for each (1×1) cell of the unreconstructed face", "note": "Its own record lists a doubt.", "RPBE": 0.24, "rev-vdW-DF2": 0.24, "HSE06": 0.28}]}, {"quantity": "the energy to take off NH₃(g), in eV", "methods_and_checks": ["r²SCAN+rVV10. Each value is one local removal from the lowest structure that a search found, with ligands from within 5 Å. What stays behind was only relaxed, so a value is an upper bound, and can jump by several eV between members with the atom that was within reach and how well its hole heals. All the methods share those structures, so their agreement doesn't make such a jump a trend in etching. None has been checked against a measurement. RPBE, rev-vdW-DF2 and HSE06 are single points on the r²SCAN+rVV10 structures and lattice, and of those only rev-vdW-DF2 has dispersion. The cell keeps the untreated lattice, so a modified layer can be strained. Energies have no zero-point, thermal or spin–orbit terms, and none is a barrier."], "members": [{"member": "1.0 per nm², or 1/12 for each (1×1) cell of the unreconstructed face", "note": "Bonds cut: 4 Al–N and 3 O–H. It had none of its 3 ligands, and took 3 from other atoms. Its own record lists a doubt.", "RPBE": 0.56, "rev-vdW-DF2": 1.0, "HSE06": 0.96}, {"member": "2.0 per nm², or 1/6 for each (1×1) cell of the unreconstructed face", "note": "Bonds cut: 4 Al–N, 1 N–H and 2 O–H. It had none of its 3 ligands, and took 3 from other atoms. Its own record lists a doubt.", "RPBE": -0.09, "rev-vdW-DF2": 0.38}, {"member": "4.0 per nm², or 1/3 for each (1×1) cell of the unreconstructed face", "note": "Bonds cut: 4 Al–N, 2 O–H and 1 N–H. It had none of its 3 ligands, and took 3 from other atoms. With the rest in its lowest known form it would be 1.47 eV in r²SCAN+rVV10. Its own record lists a doubt.", "RPBE": 1.35, "rev-vdW-DF2": 2.05, "HSE06": 2.04}, {"member": "6.0 per nm², or 1/2 for each (1×1) cell of the unreconstructed face", "note": "Bonds cut: 4 Al–N and 3 O–H. It had none of its 3 ligands, and took 3 from other atoms. Its own record lists a doubt.", "RPBE": 0.08, "HSE06": 0.5}, {"member": "8.0 per nm², or 2/3 for each (1×1) cell of the unreconstructed face", "note": "Bonds cut: 3 Al–N, 1 O–H and 1 N–H. It had 1 of its 3 ligands, and took 2 from other atoms. With the rest in its lowest known form it would be 2.00 eV in r²SCAN+rVV10. Its own record lists a doubt.", "RPBE": 0.91, "rev-vdW-DF2": 1.93, "HSE06": 1.92}]}, {"quantity": "the energy to take off AlF₃(g), in eV", "methods_and_checks": ["r²SCAN+rVV10. Each value is one local removal from the lowest structure that a search found, with ligands from within 5 Å. What stays behind was only relaxed, so a value is an upper bound, and can jump by several eV between members with the atom that was within reach and how well its hole heals. All the methods share those structures, so their agreement doesn't make such a jump a trend in etching. None has been checked against a measurement. RPBE, rev-vdW-DF2 and HSE06 are single points on the r²SCAN+rVV10 structures and lattice, and of those only rev-vdW-DF2 has dispersion. The cell keeps the untreated lattice, so a modified layer can be strained. Energies have no zero-point, thermal or spin–orbit terms, and none is a barrier."], "members": [{"member": "4.0 per nm², or 1/3 for each (1×1) cell of the unreconstructed face", "note": "Bonds cut: 4 Al–O and 2 Al–F. It had 1 of its 3 ligands, and took 2 from other atoms. Its own record lists a doubt.", "RPBE": 4.53, "rev-vdW-DF2": 5.75, "HSE06": 5.64}, {"member": "6.0 per nm², or 1/2 for each (1×1) cell of the unreconstructed face", "note": "Bonds cut: 3 Al–O and 1 Al–F. It had 3 of its 3 ligands already. Its own record lists a doubt.", "RPBE": 2.68, "rev-vdW-DF2": 3.94, "HSE06": 3.74}, {"member": "8.0 per nm², or 2/3 for each (1×1) cell of the unreconstructed face", "note": "Bonds cut: 4 Al–O and 2 Al–F. It had 2 of its 3 ligands, and took 1 from other atoms. With the rest in its lowest known form it would be 4.62 eV in r²SCAN+rVV10. Its own record lists a doubt.", "RPBE": 2.95, "rev-vdW-DF2": 4.3, "HSE06": 4.07}]}]}